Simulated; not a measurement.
{"series": "Single impacts of Ar at 35 eV on amorphous SiO₂, along the normal, aimed at a point 0.1 Å from the middle of the widest gap between the top atoms", "what_changes": "the surface's ending or coverage, and with it the atoms at the aim", "about": "These values are gathered from the members' own records, and the series may have further members that aren't given here. A pair of members is compared in the methods that have both. The methods disagree on it if two put it in opposite orders, each by more than any stated margin, and it's otherwise too close to tell if one is within that margin. Signs are counted likewise. A percentage is null where the mean size is within the margin. Agreement between methods doesn't show that they're right.", "quantities": [{"quantity": "the share of its energy that the projectile takes away, in %", "methods_and_checks": ["Each value is from one trajectory of a neutral atom into a slab at rest, by Born–Oppenheimer dynamics in VASP in the functional that is named. It hasn't been checked against measurements. The periodic cells are small, which can change what leaves and the damage. Such cells were tested against much larger ones with Ar, on a learned potential. Where either cell lost an atom off its top, both lost as many in about 70%. The counts of broken bonds differed by 28% of their mean. Bonds are judged by distance."], "members": [{"member": "a rearranged form of amorphous SiO₂ with F", "note": "In r²SCAN: The Ar is reflected, and keeps 1.53 eV (4.4% of its energy). Nothing else leaves within 489 fs. No bond is left broken or new. Its own record lists a doubt.", "r²SCAN": 4.4}, {"member": "amorphous SiO₂ with 1.4 free OH per nm²", "note": "In r²SCAN: The Ar hasn't left by the end, when it's 6.6 Å beneath the host's top, with 2.0 eV of kinetic energy. It's going down, with 0.4 eV along the normal. Knocked out through the back: O. The computing time ran out before the impact was over, so the slab wasn't relaxed. The run in r²SCAN was stopped early, at 334 fs. Its own record lists a doubt."}, {"member": "amorphous SiO₂ with 4.1 Si–CH₃ per nm²", "note": "In r²SCAN: The Ar is reflected, and keeps 1.04 eV (3.0% of its energy). Nothing else leaves within 672 fs. No bond is left broken or new. Its own record lists a doubt.", "r²SCAN": 3.0}]}, {"quantity": "the projectile's greatest depth beneath the top layer of Si atoms, in Å", "methods_and_checks": ["Each value is from one trajectory of a neutral atom into a slab at rest, by Born–Oppenheimer dynamics in VASP in the functional that is named. It hasn't been checked against measurements. That layer's height is the one above which the slab at rest has about one such atom per 30 Å²."], "members": [{"member": "a rearranged form of amorphous SiO₂ with F", "note": "Its highest Si, which is bonded to 3 O and 1 F, lies 1.1 Å above that layer, and its highest atom of any kind 2.3 Å. Its own record lists a doubt.", "r²SCAN": 2.55}, {"member": "amorphous SiO₂ with 1.4 free OH per nm²", "note": "In PBEsol and RPBE it goes right through the slab, as it might yet have in r²SCAN. Its highest Si, which is bonded to 4 O, lies 0.7 Å above that layer, and its highest atom of any kind 1.8 Å. The run in r²SCAN was stopped early, at 334 fs. Its own record lists a doubt."}, {"member": "amorphous SiO₂ with 4.1 Si–CH₃ per nm²", "note": "Its highest Si, which is bonded to 1 C and 3 O, lies 0.6 Å above that layer, and its highest atom of any kind 2.8 Å. Its own record lists a doubt.", "r²SCAN": 2.36}]}, {"quantity": "the greatest kinetic energy of any of the slab's atoms, in eV", "methods_and_checks": ["Each value is from one trajectory of a neutral atom into a slab at rest, by Born–Oppenheimer dynamics in VASP in the functional that is named. It hasn't been checked against measurements."], "members": [{"member": "a rearranged form of amorphous SiO₂ with F", "note": "Its own record lists a doubt.", "r²SCAN": 8.71}, {"member": "amorphous SiO₂ with 1.4 free OH per nm²", "note": "The run in r²SCAN was stopped early, at 334 fs. Its own record lists a doubt.", "PBEsol": 12.1, "RPBE": 12.11}, {"member": "amorphous SiO₂ with 4.1 Si–CH₃ per nm²", "note": "Its own record lists a doubt.", "r²SCAN": 10.0}]}, {"quantity": "the potential energy at the step with the greatest force on the projectile, in eV", "methods_and_checks": ["Single points in VASP on structures from one r²SCAN trajectory for each member, counted from the slab at rest and the projectile far away. All the methods share those structures, and what an impact leaves is partly chance, so their agreement doesn't make a jump between members a trend. No such energy has been checked against a measurement."], "members": [{"member": "a rearranged form of amorphous SiO₂ with F", "note": "Its own record lists a doubt.", "r²SCAN": 17.03, "r²SCAN+rVV10": 16.78, "PBEsol": 15.96, "RPBE": 17.3}, {"member": "amorphous SiO₂ with 1.4 free OH per nm²", "note": "The run in r²SCAN was stopped early, at 334 fs. Its own record lists a doubt."}, {"member": "amorphous SiO₂ with 4.1 Si–CH₃ per nm²", "note": "Its own record lists a doubt.", "r²SCAN": 15.5, "r²SCAN+rVV10": 15.31, "PBEsol": 14.81, "RPBE": 16.31}], "agreement": {"margin": 0.2, "all methods": {"on_each_member's_sign": {"agree": 2, "disagree": 0}, "on_each_pair's_order": {"agree": 1, "disagree": 0}}, "r²SCAN+rVV10 against r²SCAN": {"on_each_member's_sign": {"agree": 2, "disagree": 0}, "on_each_pair's_order": {"agree": 1, "disagree": 0}, "mean_difference": -0.22, "mean_absolute_difference_as_percent_of_the_mean_size": 1.4, "mean_absolute_difference_in_changes_between_members_as_percent_of_their_mean_size": 3.9}, "PBEsol against r²SCAN": {"on_each_member's_sign": {"agree": 2, "disagree": 0}, "on_each_pair's_order": {"agree": 1, "disagree": 0}, "mean_difference": -0.88, "mean_absolute_difference_as_percent_of_the_mean_size": 5.4, "mean_absolute_difference_in_changes_between_members_as_percent_of_their_mean_size": 24.8}, "RPBE against r²SCAN": {"on_each_member's_sign": {"agree": 2, "disagree": 0}, "on_each_pair's_order": {"agree": 1, "disagree": 0}, "mean_difference": 0.54, "mean_absolute_difference_as_percent_of_the_mean_size": 3.3, "mean_absolute_difference_in_changes_between_members_as_percent_of_their_mean_size": 35.3}}}]}